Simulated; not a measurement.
{"series": "Pairs of N on a site of O with a defect on a site of O in polar Hf0.5Zr0.5O2 with its cations ordered, at the charge -1", "what_changes": "the partner", "about": "These values are gathered from the members' own records, and the series may have further members that aren't given here. A pair of members is compared in the methods that have both. The methods disagree on it if two put it in opposite orders, each by more than any stated margin, and it's otherwise too close to tell if one is within that margin. Signs are counted likewise. A percentage is null where the mean size is within the margin. Agreement between methods doesn't show that they're right.", "quantities": [{"quantity": "the relaxation volume with the Fermi level tied to the valence band's edge, in Å³", "methods_and_checks": ["Plane-wave PAW DFT, from supercells' stresses, with each method on its own lattice. Against measurements, and as a share of their mean size, HSE06 missed the volumes of 12 dopants in Si, Ge, GaAs and diamond by 20% on average, the pressure shifts of 16 levels in Si, Ge, GaAs and InP by 19%, and the traceless dipoles of 6 defects in Si and diamond by 26%, with every clear sign right. Most of those levels' shifts are largely the band's own. No other host was checked, and so no oxide or nitride."], "members": [{"member": "F on a site of O", "HSE06": 4.9, "DD-r²SCAN": 5.4, "r²SCAN": 4.9}, {"member": "a vacancy of O", "HSE06": 0.5, "DD-r²SCAN": 0.8, "r²SCAN": 0.5}], "agreement": {"margin": 0.7, "all methods": {"on_each_member's_sign": {"agree": 1, "disagree": 0, "too_close_to_tell": 1}, "on_each_pair's_order": {"agree": 1, "disagree": 0}}, "DD-r²SCAN against HSE06": {"on_each_member's_sign": {"agree": 1, "disagree": 0, "too_close_to_tell": 1}, "on_each_pair's_order": {"agree": 1, "disagree": 0}, "mean_difference": 0.4, "mean_absolute_difference_as_percent_of_the_mean_size": 14.8, "mean_absolute_difference_in_changes_between_members_as_percent_of_their_mean_size": 4.5}, "r²SCAN against HSE06": {"on_each_member's_sign": {"agree": 1, "disagree": 0, "too_close_to_tell": 1}, "on_each_pair's_order": {"agree": 1, "disagree": 0}, "mean_difference": 0.0, "mean_absolute_difference_as_percent_of_the_mean_size": 0.0, "mean_absolute_difference_in_changes_between_members_as_percent_of_their_mean_size": 0.0}}}]}